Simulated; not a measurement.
{"series": "Adsorption of Hhfac on hydroxylated (0001) faces of semiconductors", "what_changes": "the compound", "about": "These values are gathered from the members' own records, and the series may have further members that aren't given here. A pair of members is compared in the methods that have both. The methods disagree on it if two put it in opposite orders, each by more than any stated margin, and it's otherwise too close to tell if one is within that margin. Signs are counted likewise. A percentage is null where the mean size is within the margin. Agreement between methods doesn't show that they're right.", "quantities": [{"quantity": "adsorption energy, in eV", "methods_and_checks": ["Plane-wave PAW DFT, with one adsorbate in a periodic slab's cell. A learned potential proposed the poses, r²SCAN+rVV10 relaxed the best, and the other functionals took its lowest structure, which they relaxed again on metals and left as it was elsewhere, so another form may be lower in them. Each value is for the lowest structure found in which the adsorbate stays whole, counted from the clean slab and the free adsorbate, and is negative for binding. A member that reacted in every start, or in effect in its lowest structure, is missing. Reactions weren't searched for and no barrier was calculated, so a member with no remark on a lower product may be only metastable too. Members can also differ in their cell, as each one's coverage shows, and unlike surfaces in their slab's thickness and in how fully they're ended."], "members": [{"member": "4H-SiC(0001), with one OH on each top Si atom", "note": "1.0 per nm²; no bond to the surface; its class is unchecked against measurements", "r²SCAN+rVV10": -0.71, "rev-vdW-DF2": -0.53, "RPBE-D3": -0.46, "HSE06-D3": -0.53, "ωB97M-V": -0.72}, {"member": "GaN(0001), with OH on three in four of the top Ga atoms and H₂O on the rest", "note": "1.0 per nm²; hydrogen-bonded; counted from a metastable form of the clean slab; the search also met a lower product of a reaction, at -1.02 eV in r²SCAN+rVV10; its class is unchecked against measurements", "r²SCAN+rVV10": -0.8, "rev-vdW-DF2": -0.6, "RPBE-D3": -0.47, "HSE06-D3": -0.66, "ωB97M-V": -0.74}, {"member": "hydroxylated wurtzite ZnO(0001), with 5.6 bridging OH per nm²", "note": "0.9 per nm²; C bonded to the surface's O at 1.35 Å, hydrogen-bonded, with 6 Zn–O and 1 O–H bonds of the slab opened; its class is unchecked against measurements", "r²SCAN+rVV10": -2.5, "rev-vdW-DF2": -2.05, "RPBE-D3": -1.98, "HSE06-D3": -2.51, "ωB97M-V": -2.63}], "agreement": {"margin": 0.05, "all methods": {"on_each_member's_sign": {"agree": 3, "disagree": 0}, "on_each_pair's_order": {"agree": 2, "disagree": 0, "too_close_to_tell": 1}}, "rev-vdW-DF2 against r²SCAN+rVV10": {"on_each_member's_sign": {"agree": 3, "disagree": 0}, "on_each_pair's_order": {"agree": 3, "disagree": 0}, "mean_difference": 0.277, "mean_absolute_difference_as_percent_of_the_mean_size": 20.7, "mean_absolute_difference_in_changes_between_members_as_percent_of_their_mean_size": 15.1}, "RPBE-D3 against r²SCAN+rVV10": {"on_each_member's_sign": {"agree": 3, "disagree": 0}, "on_each_pair's_order": {"agree": 2, "disagree": 0, "too_close_to_tell": 1}, "mean_difference": 0.367, "mean_absolute_difference_as_percent_of_the_mean_size": 27.4, "mean_absolute_difference_in_changes_between_members_as_percent_of_their_mean_size": 15.1}, "HSE06-D3 against r²SCAN+rVV10": {"on_each_member's_sign": {"agree": 3, "disagree": 0}, "on_each_pair's_order": {"agree": 3, "disagree": 0}, "mean_difference": 0.103, "mean_absolute_difference_as_percent_of_the_mean_size": 8.2, "mean_absolute_difference_in_changes_between_members_as_percent_of_their_mean_size": 10.6}, "ωB97M-V against r²SCAN+rVV10": {"on_each_member's_sign": {"agree": 3, "disagree": 0}, "on_each_pair's_order": {"agree": 2, "disagree": 0, "too_close_to_tell": 1}, "mean_difference": -0.0267, "mean_absolute_difference_as_percent_of_the_mean_size": 5.0, "mean_absolute_difference_in_changes_between_members_as_percent_of_their_mean_size": 10.6}}}]}